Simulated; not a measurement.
{"formula": "Nb5Rh6Ga", "space_group": "Immm", "property": "plasma frequency and Fermi velocity", "method": {"name": "r²SCAN", "program": "The DFT code and BoltzTraP2 26.3.1", "known_error": "In our tests on 28 metals, its plasma frequencies missed the measured ones by 13% in the median and were mostly too high, most of all in the magnets Fe and FeSn, at 1.7 and 2.6 times the measured."}, "notes": ["BoltzTraP2 interpolated the bands from 1319 irreducible k-points. The sums over the Fermi surface are at 300 K, without spin–orbit coupling. The plasma frequency is Drude's, unscreened. All electrons are taken to have one mean free path λ, which isn't calculated. Correlations that make electrons heavier are left out."], "values": {"plasma_frequency_eV": 2.7, "rms_fermi_velocity_1e5_m_per_s": 3.11, "resistivity_times_mean_free_path_1e-16_ohm_m2": 24.8, "lowest_plasma_frequency_eV": 2.0, "highest_plasma_frequency_eV": 3.31, "resistivity_times_mean_free_path_along_best_axis_1e-16_ohm_m2": 19.0, "resistivity_times_mean_free_path_along_worst_axis_1e-16_ohm_m2": 39.4}, "structure": {"cell": {"a": 4.125, "b": 7.305, "c": 12.233}, "sites": [["Nb", "2a", 0, 0, 0], ["Nb", "4i", 0, 0, 0.3183], ["Nb", "4j", 0.5, 0, 0.1446], ["Rh", "4h", 0, 0.215, 0.5], ["Rh", "8l", 0, 0.2661, 0.1673], ["Ga", "2d", 0.5, 0, 0.5]], "relaxed_in": "r²SCAN", "starting_structure": "a guess, made by putting other elements into another crystal's structure, and relaxing or resizing it with learned potentials"}, "ground_state": {"method": "r²SCAN", "program": "dft", "energy_above_hull_meV_per_atom": 0, "magnetic_order": "none"}, "notes_on_the_results": {"notes": ["The plasma frequency is 3.31 eV along b, 2.62 along a and 2.00 along c, with a root mean square of 2.70. On their own k-mesh, these sums have 0.44 states per eV and atom at the Fermi level.", "The resistivity times λ is 19.0 × 10⁻¹⁶ Ω m² along b, 23.5 along a and 39.4 along c, with a harmonic mean of 24.8."]}, "run_times": {"this_property": ["r²SCAN single point with band energies, 8 runs (12 atoms, 240 k-points): from 13 s (bands at 192 k-points) to 27 s (bands at 320 k-points) on 16 vCPUs (AMD EPYC), summing to 2.9 min.", "BoltzTraP2, band interpolation and Boltzmann transport, 4 runs (12 atoms, 8 bands): from 4 s (77 irreducible k-points) to 12 s (1,319 irreducible k-points) on 4 vCPUs (AMD EPYC), summing to 27 s.", "Together these used 48 vCPU-minutes."]}}